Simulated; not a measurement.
{"material": "P-3m1 Ag₂BaS₂(0001) on Pnma MoO₃(100)", "family": "junctions of semiconductors and insulators", "design": {"substrate": "MoO3", "film": "Ag2BaS2", "fit": 1}, "method": "One abrupt interface between two stoichiometric slabs in vacuum, at 0 K, with the film strained to the substrate. Indices are on the axes of each space group's standard setting. Each crystal was relaxed beforehand in r²SCAN+rVV10 in VASP. The learned potential PET-MAD ranked its faces and endings, and with D3 chose the arrangement, and but for magnetic metals and some other magnets set the film's thinning and inner displacements and each slab's far face, which DFT holds as they are. r²SCAN+rVV10 in our DFT code (PAW, 480 eV, dipole correction) relaxed up to 6 Å on each side of the interface, and the same atoms of each slab alone, for up to three pairs of endings. The values are those of the pair with the highest work of separation less the cost of its two cuts, which is the potential's less what the bare slabs gain in DFT. Band edges are those of the unstrained bulk crystals in HSE06, plus any spin–orbit shift from r²SCAN in VASP, lined up by the atoms' potentials in each slab's middle, and followed to the interface along any field there.", "check_against_measurements": {"summary": "The valence offsets were compared with published measurements on 103 pairs, whatever face was measured, and the conduction offsets on 40, many of them derived from measured gaps. They were 0.91 and 0.93 eV off (root mean square). Half of the valence offsets were within 0.38 eV, but 19 missed by over 1 eV, and the worst by 3.9 eV. Sorted afterwards, those with a face that is said to be made neutral by a partly filled plane, or with a warning of a field, did no better than predicting no change, and those with a gap of over 6 eV were about 1.2 eV off. The work and the dipole are unchecked. About a fifth of the library was added after this comparison: most of its magnets, ordered alloys and semimetals, every crystal of over 24 atoms, and those with Pr, Nd or a noble gas.", "properties": {"valence offset": {"bar": "missed, with a mean error in a change of 0.92 eV, against a bar of 0.35 and 1.76 for predicting no change", "least_change_taken_as_resolved": "0.95 eV"}, "conduction offset": {"bar": "missed, with a mean error in a change of 0.70 eV, against a bar of 0.35 and 1.42 for predicting no change", "least_change_taken_as_resolved": "0.95 eV"}}}, "warnings": ["Nothing tests how far the two crystals would react in time, or whether this interface could be grown. Other faces, endings or oxygen contents can give very different values."], "caution": "Some of these results are doubtful; see the notes after them.", "substrate": {"formula": "MoO3", "space_group": "Pnma", "lattice_lengths_A": [13.616, 3.687, 3.901], "face": "(100)", "cells_in_the_ending": 1, "outer_planes_before_relaxing": "O, MoO at 1.8 Å, O at 2.2 Å", "on_the_relaxed_bare_face": "each element's outermost atom lies at a depth of 0.0 Å for O and 1.7 Å for Mo", "hse06_gap_eV": 3.2, "r2scan_rvv10_gap_without_spin_orbit_coupling_eV": 2.25, "spin_orbit_coupling_included": true, "bare_ionisation_energy_eV": 9.53, "bare_electron_affinity_eV": 6.32}, "film": {"formula": "Ag2BaS2", "space_group": "P-3m1", "lattice_lengths_A": [4.353, 4.353, 7.203], "face": "(0001)", "cells_in_the_ending": 1, "outer_planes_before_relaxing": "Ag, S at 0.9 Å, Ba at 2.7 Å", "on_the_relaxed_bare_face": "each element's outermost atom lies at a depth of 0.0 Å for Ag, 0.4 Å for S and 2.3 Å for Ba", "note": "The lattice lengths are the unstrained crystal's, and the bare levels the strained film's.", "hse06_gap_eV": 1.99, "r2scan_rvv10_gap_without_spin_orbit_coupling_eV": 1.36, "spin_orbit_coupling_included": true, "bare_ionisation_energy_eV": 5.7, "bare_electron_affinity_eV": 3.71}, "fit": "5 cells of Ag₂BaS₂(0001) on 6 of MoO₃(100), with [1-100] along [001], in 86.3 Å² and 244 atoms; the film is strained by +3.5% and +1.7% in the plane and −2.2% along its normal", "values": {"valence_offset_eV": 2.57, "conduction_offset_eV": 1.35, "work_of_separation_J_per_m2": 0.4, "shortest_distance_across_A": 2.35, "interface_dipole_eV": -1.26, "alignment": "staggered (type II), with the lower conduction edge in MoO₃ and the higher valence edge in Ag₂BaS₂"}, "standard_errors": {"valence_offset_eV": 0.2, "conduction_offset_eV": 0.2, "interface_dipole_eV": 0.2}, "definitions": {"valence_offset_eV": "The film's valence edge less the substrate's.", "conduction_offset_eV": "The film's conduction edge less the substrate's.", "work_of_separation_J_per_m2": "The energy to part the interface into two relaxed slabs, with the film still strained.", "shortest_distance_across_A": "The shortest distance between an atom of the substrate and one of the film.", "interface_dipole_eV": "How far joining raises the film's levels against the substrate's, from where a common vacuum level puts them.", "standard_errors": "Rough allowances for tied endings, a field in a slab, charge in r²SCAN's bands or a semimetal's gap on the k-mesh. They aren't statistical, and leave out the method's own error."}, "search": ["the learned potential PET-MAD, with D3's dispersion, relaxed 32 placings, and has a work of separation of 0.59 J/m² for this one", "MoO₃ ends, before relaxing and in one cell of its face, in O, MoO at 1.8 Å, O at 2.2 Å", "Ag₂BaS₂ ends, before relaxing and in one cell of its face, in Ag, S at 0.9 Å, Ba at 2.7 Å"], "other_endings": [], "bonding": "shortest distance across 2.35 Å (Ag–O, the film's atom first); contacts within 1.17 times their covalent radii and 0.7 Å of both atoms' shortest: Ag–O 3.5 per nm² at 2.35–2.45 Å", "structure": {"cell_A": [[0.0, 7.803, 0.0], [-11.061, -3.901, 0.0], [0.0, 0.0, 61.44]], "symbols": "O Mo O O O O Mo O O Mo O O O O Mo O O Mo O O O O Mo O O Mo O O O O Mo O O Mo O O O O Mo O O Mo O O O O Mo O O Mo O O O O Mo O O Mo O O O O Mo O O Mo O O O O Mo O O Mo O O O O Mo O O Mo O O O O Mo O O Mo O O O O Mo O O Mo O O O O Mo O O Mo O O O O Mo O O Mo O O O O Mo O O Mo O O O O Mo O O Mo O O O O Mo O O Mo O O O O Mo O Ag S Ba S Ag Ag S Ba S Ag Ag S Ba S Ag Ag S Ba S Ag Ag S Ba S Ag Ag S Ba S Ag Ag S Ba S Ag Ag S Ba S Ag Ag S Ba S Ag Ag S Ba S Ag Ag S Ba S Ag Ag S Ba S Ag Ag S Ba S Ag Ag S Ba S Ag Ag S Ba S Ag Ag S Ba S Ag Ag S Ba S Ag Ag S Ba S Ag Ag S Ba S Ag Ag S Ba S Ag", "substrate_atoms": 144, "positions_from_the_learned_potential_A": [[-6.45, 0.11, 6.69], [-6.45, 0.28, 8.35], [-6.46, 2.02, 8.57], [-4.61, -0.02, 8.89], [-6.46, 3.9, 10.73], [-4.61, 1.88, 11.03], [-4.61, 3.61, 11.26], [-4.61, 3.77, 12.92], [-6.45, 1.82, 13.52], [-6.45, 1.65, 15.18], [-6.45, 3.82, 15.4], [-4.61, 1.95, 15.71], [-6.45, 1.95, 17.53], [-4.61, 0.08, 17.84], [-4.61, 2.25, 18.06], [-4.61, 2.08, 19.73], [-6.45, 0.13, 20.32], [-6.45, 0.27, 21.98], [-6.45, 2.0, 22.25], [-4.61, -0.02, 22.53], [-6.47, 3.87, 24.49], [-4.61, 1.86, 24.78], [-4.61, 3.6, 24.91], [-4.56, 3.83, 26.58], [-6.45, 4.01, 6.69], [-6.45, 4.18, 8.35], [-6.46, -1.89, 8.57], [-4.61, 3.89, 8.89], [-6.46, 0.0, 10.73], [-4.61, 5.78, 11.03], [-4.61, -0.29, 11.26], [-4.61, -0.13, 12.92], [-6.45, -2.08, 13.52], [-6.45, -2.25, 15.18], [-6.45, -0.08, 15.4], [-4.61, 5.85, 15.71], [-6.45, -1.95, 17.53], [-4.61, 3.98, 17.84], [-4.61, 6.15, 18.06], [-4.61, 5.99, 19.73], [-6.45, 4.04, 20.32], [-6.47, 4.18, 21.98], [-6.46, -1.9, 22.25], [-4.63, 3.88, 22.59], [-6.45, -0.02, 24.49], [-4.61, 5.77, 24.74], [-4.6, -0.31, 25.0], [-4.54, -0.18, 26.68], [-2.77, 0.11, 6.69], [-2.77, 0.28, 8.35], [-2.77, 2.02, 8.57], [-0.93, -0.02, 8.89], [-2.77, 3.9, 10.73], [-0.93, 1.88, 11.03], [-0.92, 3.61, 11.26], [-0.92, 3.77, 12.92], [-2.77, 1.82, 13.52], [-2.77, 1.65, 15.18], [-2.77, 3.82, 15.4], [-0.92, 1.95, 15.71], [-2.77, 1.95, 17.53], [-0.92, 0.08, 17.84], [-0.92, 2.25, 18.06], [-0.92, 2.08, 19.73], [-2.77, 0.13, 20.32], [-2.77, 0.28, 21.98], [-2.77, 2.01, 22.23], [-0.93, -0.01, 22.53], [-2.77, 3.88, 24.37], [-0.93, 1.86, 24.78], [-0.94, 3.6, 24.89], [-0.99, 3.85, 26.57], [-2.77, 4.01, 6.69], [-2.77, 4.18, 8.35], [-2.77, 5.92, 8.57], [-0.93, 3.89, 8.89], [-2.77, 0.0, 10.73], [-0.93, 5.78, 11.03], [-0.92, -0.29, 11.26], [-0.92, -0.13, 12.92], [-2.77, 5.72, 13.52], [-2.77, 5.55, 15.18], [-2.77, -0.08, 15.4], [-0.92, 5.85, 15.71], [-2.77, 5.85, 17.53], [-0.92, 3.98, 17.84], [-0.92, 6.15, 18.06], [-0.92, 5.99, 19.73], [-2.77, 4.04, 20.32], [-2.77, 4.17, 21.99], [-2.77, 5.9, 22.25], [-0.91, 3.88, 22.59], [-2.77, -0.02, 24.47], [-0.92, 5.77, 24.71], [-0.93, -0.32, 24.99], [-0.96, -0.2, 26.67], [-10.14, 4.01, 6.69], [-10.14, 4.18, 8.35], [-10.14, -1.89, 8.57], [-8.3, 3.89, 8.89], [-10.14, 0.0, 10.73], [-8.3, -2.02, 11.03], [-8.3, -0.29, 11.26], [-8.3, -0.13, 12.92], [-10.14, -2.08, 13.52], [-10.14, -2.25, 15.18], [-10.14, -0.08, 15.4], [-8.3, -1.95, 15.71], [-10.14, -1.95, 17.53], [-8.3, 3.98, 17.84], [-8.3, -1.65, 18.06], [-8.3, -1.82, 19.73], [-10.14, 4.04, 20.32], [-10.15, 4.17, 21.98], [-10.14, -1.9, 22.25], [-8.3, 3.88, 22.55], [-10.13, -0.03, 24.49], [-8.29, -2.04, 24.81], [-8.29, -0.31, 25.0], [-8.26, -0.12, 26.68], [-10.14, 0.11, 6.69], [-10.14, 0.28, 8.35], [-10.14, 2.02, 8.57], [-8.3, -0.02, 8.89], [-10.14, 3.9, 10.73], [-8.3, 1.88, 11.03], [-8.3, 3.61, 11.26], [-8.3, 3.77, 12.92], [-10.14, 1.82, 13.52], [-10.14, 1.65, 15.18], [-10.14, 3.82, 15.4], [-8.3, 1.95, 15.71], [-10.14, 1.95, 17.53], [-8.3, 0.08, 17.84], [-8.3, 2.25, 18.06], [-8.3, 2.08, 19.73], [-10.14, 0.13, 20.32], [-10.13, 0.28, 21.98], [-10.14, 2.01, 22.25], [-8.3, -0.02, 22.54], [-10.14, 3.89, 24.48], [-8.3, 1.87, 24.79], [-8.31, 3.59, 25.01], [-8.37, 3.76, 26.69], [-5.17, 1.76, 54.75], [-2.96, 0.45, 54.31], [-2.96, 3.05, 52.43], [-5.17, 1.74, 50.63], [-2.96, 0.43, 49.76], [-5.17, 1.74, 48.01], [-2.96, 0.44, 47.15], [-2.96, 3.03, 45.37], [-5.17, 1.73, 43.58], [-2.96, 0.43, 42.72], [-5.17, 1.74, 40.97], [-2.96, 0.44, 40.11], [-2.96, 3.03, 38.32], [-5.17, 1.73, 36.53], [-2.96, 0.43, 35.68], [-5.17, 1.74, 33.92], [-2.95, 0.42, 33.1], [-2.95, 3.0, 31.18], [-5.17, 1.69, 29.47], [-2.95, 0.35, 28.77], [-9.59, 1.76, 54.75], [-7.38, 0.45, 54.31], [-7.38, 3.05, 52.43], [-9.59, 1.74, 50.63], [-7.38, 0.43, 49.76], [-9.6, 1.74, 48.01], [-7.38, 0.44, 47.15], [-7.38, 3.03, 45.37], [-9.6, 1.73, 43.58], [-7.38, 0.43, 42.72], [-9.6, 1.74, 40.97], [-7.38, 0.44, 40.11], [-7.38, 3.03, 38.32], [-9.6, 1.73, 36.53], [-7.38, 0.43, 35.68], [-9.6, 1.74, 33.92], [-7.38, 0.41, 33.1], [-7.38, 3.0, 31.21], [-9.6, 1.69, 29.49], [-7.34, 0.42, 28.84], [-7.38, -2.14, 54.75], [-5.17, 4.35, 54.31], [-5.17, -0.85, 52.43], [-7.38, -2.16, 50.63], [-5.17, 4.33, 49.76], [-7.38, -2.16, 48.01], [-5.17, 4.34, 47.15], [-5.17, -0.87, 45.37], [-7.38, -2.18, 43.58], [-5.17, 4.33, 42.72], [-7.38, -2.16, 40.97], [-5.17, 4.34, 40.11], [-5.17, -0.87, 38.32], [-7.38, -2.18, 36.53], [-5.17, 4.33, 35.68], [-7.38, -2.16, 33.92], [-5.16, 4.31, 33.1], [-5.16, -0.9, 31.21], [-7.36, -2.21, 29.48], [-5.2, 4.33, 28.82], [-2.96, 5.66, 54.75], [-0.75, 4.35, 54.31], [-0.75, 6.95, 52.43], [-2.96, 5.64, 50.63], [-0.75, 4.33, 49.76], [-2.96, 5.64, 48.01], [-0.75, 4.34, 47.15], [-0.75, 6.93, 45.37], [-2.96, 5.63, 43.58], [-0.75, 4.33, 42.72], [-2.96, 5.64, 40.97], [-0.75, 4.34, 40.11], [-0.75, 6.93, 38.32], [-2.96, 5.63, 36.53], [-0.75, 4.33, 35.68], [-2.96, 5.64, 33.92], [-0.74, 4.31, 33.1], [-0.74, 6.91, 31.21], [-2.95, 5.6, 29.48], [-0.72, 4.34, 28.84], [-0.75, 1.76, 54.75], [-9.6, 4.35, 54.31], [-9.59, -0.85, 52.43], [-0.75, 1.74, 50.63], [-9.6, 4.33, 49.76], [-0.75, 1.74, 48.01], [-9.6, 4.34, 47.15], [-9.6, -0.87, 45.37], [-0.75, 1.73, 43.58], [-9.6, 4.33, 42.72], [-0.75, 1.74, 40.97], [-9.6, 4.34, 40.11], [-9.6, -0.87, 38.32], [-0.75, 1.73, 36.53], [-9.6, 4.33, 35.68], [-0.75, 1.74, 33.92], [-9.59, 4.32, 33.1], [-9.59, -0.9, 31.2], [-0.73, 1.68, 29.45], [-9.6, 4.28, 28.8]], "relaxed_positions_A": [[-6.45, 0.11, 6.69], [-6.45, 0.28, 8.35], [-6.46, 2.02, 8.57], [-4.61, -0.02, 8.89], [-6.46, 3.9, 10.73], [-4.61, 1.88, 11.03], [-4.61, 3.61, 11.26], [-4.61, 3.77, 12.92], [-6.45, 1.82, 13.52], [-6.45, 1.65, 15.18], [-6.45, 3.82, 15.4], [-4.61, 1.95, 15.71], [-6.45, 1.95, 17.53], [-4.61, 0.08, 17.84], [-4.61, 2.25, 18.06], [-4.61, 2.08, 19.73], [-6.45, 0.13, 20.32], [-6.45, 0.29, 21.99], [-6.45, 2.03, 22.21], [-4.61, 0.01, 22.53], [-6.46, 3.88, 24.35], [-4.61, 1.87, 24.71], [-4.61, 3.62, 24.86], [-4.61, 3.84, 26.53], [-6.45, 4.01, 6.69], [-6.45, 4.18, 8.35], [-6.46, -1.89, 8.57], [-4.61, 3.89, 8.89], [-6.46, 0.0, 10.73], [-4.61, 5.78, 11.03], [-4.61, -0.29, 11.26], [-4.61, -0.13, 12.92], [-6.45, -2.08, 13.52], [-6.45, -2.25, 15.18], [-6.45, -0.08, 15.4], [-4.61, 5.85, 15.71], [-6.45, -1.95, 17.53], [-4.61, 3.98, 17.84], [-4.61, 6.15, 18.06], [-4.61, 5.99, 19.73], [-6.45, 4.04, 20.32], [-6.46, 4.2, 21.99], [-6.45, -1.87, 22.21], [-4.61, 3.9, 22.53], [-6.45, -0.02, 24.36], [-4.61, 5.78, 24.65], [-4.6, -0.29, 24.89], [-4.55, -0.17, 26.56], [-2.77, 0.11, 6.69], [-2.77, 0.28, 8.35], [-2.77, 2.02, 8.57], [-0.93, -0.02, 8.89], [-2.77, 3.9, 10.73], [-0.93, 1.88, 11.03], [-0.92, 3.61, 11.26], [-0.92, 3.77, 12.92], [-2.77, 1.82, 13.52], [-2.77, 1.65, 15.18], [-2.77, 3.82, 15.4], [-0.92, 1.95, 15.71], [-2.77, 1.95, 17.53], [-0.92, 0.08, 17.84], [-0.92, 2.25, 18.06], [-0.92, 2.08, 19.73], [-2.77, 0.13, 20.32], [-2.76, 0.3, 21.99], [-2.77, 2.03, 22.21], [-0.92, 0.01, 22.52], [-2.77, 3.87, 24.32], [-0.92, 1.86, 24.72], [-0.92, 3.62, 24.84], [-0.92, 3.85, 26.51], [-2.77, 4.01, 6.69], [-2.77, 4.18, 8.35], [-2.77, 5.92, 8.57], [-0.93, 3.89, 8.89], [-2.77, 0.0, 10.73], [-0.93, 5.78, 11.03], [-0.92, -0.29, 11.26], [-0.92, -0.13, 12.92], [-2.77, 5.72, 13.52], [-2.77, 5.55, 15.18], [-2.77, -0.08, 15.4], [-0.92, 5.85, 15.71], [-2.77, 5.85, 17.53], [-0.92, 3.98, 17.84], [-0.92, 6.15, 18.06], [-0.92, 5.99, 19.73], [-2.77, 4.04, 20.32], [-2.77, 4.2, 21.99], [-2.77, 5.93, 22.21], [-0.92, 3.9, 22.53], [-2.76, -0.01, 24.34], [-0.92, 5.77, 24.62], [-0.93, -0.29, 24.88], [-0.95, -0.21, 26.56], [-10.14, 4.01, 6.69], [-10.14, 4.18, 8.35], [-10.14, -1.89, 8.57], [-8.3, 3.89, 8.89], [-10.14, 0.0, 10.73], [-8.3, -2.02, 11.03], [-8.3, -0.29, 11.26], [-8.3, -0.13, 12.92], [-10.14, -2.08, 13.52], [-10.14, -2.25, 15.18], [-10.14, -0.08, 15.4], [-8.3, -1.95, 15.71], [-10.14, -1.95, 17.53], [-8.3, 3.98, 17.84], [-8.3, -1.65, 18.06], [-8.3, -1.82, 19.73], [-10.14, 4.04, 20.32], [-10.14, 4.2, 21.99], [-10.14, -1.87, 22.21], [-8.3, 3.91, 22.53], [-10.13, -0.03, 24.33], [-8.29, -2.03, 24.7], [-8.29, -0.28, 24.87], [-8.27, -0.09, 26.55], [-10.14, 0.11, 6.69], [-10.14, 0.28, 8.35], [-10.14, 2.02, 8.57], [-8.3, -0.02, 8.89], [-10.14, 3.9, 10.73], [-8.3, 1.88, 11.03], [-8.3, 3.61, 11.26], [-8.3, 3.77, 12.92], [-10.14, 1.82, 13.52], [-10.14, 1.65, 15.18], [-10.14, 3.82, 15.4], [-8.3, 1.95, 15.71], [-10.14, 1.95, 17.53], [-8.3, 0.08, 17.84], [-8.3, 2.25, 18.06], [-8.3, 2.08, 19.73], [-10.14, 0.13, 20.32], [-10.13, 0.29, 21.99], [-10.14, 2.03, 22.21], [-8.29, 0.01, 22.54], [-10.14, 3.89, 24.35], [-8.3, 1.88, 24.68], [-8.31, 3.62, 24.88], [-8.35, 3.77, 26.56], [-5.16, 1.77, 54.65], [-2.95, 0.46, 54.21], [-2.95, 3.06, 52.33], [-5.16, 1.75, 50.53], [-2.95, 0.43, 49.66], [-5.17, 1.75, 47.91], [-2.95, 0.45, 47.05], [-2.95, 3.04, 45.27], [-5.17, 1.73, 43.48], [-2.95, 0.43, 42.62], [-5.17, 1.75, 40.87], [-2.95, 0.45, 40.01], [-2.95, 3.04, 38.22], [-5.17, 1.73, 36.44], [-2.95, 0.43, 35.58], [-5.17, 1.75, 33.82], [-2.95, 0.44, 32.98], [-2.96, 3.02, 31.15], [-5.18, 1.72, 29.31], [-2.94, 0.4, 28.72], [-9.59, 1.77, 54.65], [-7.38, 0.46, 54.21], [-7.38, 3.06, 52.33], [-9.59, 1.75, 50.53], [-7.38, 0.43, 49.66], [-9.59, 1.75, 47.91], [-7.38, 0.45, 47.05], [-7.38, 3.04, 45.27], [-9.59, 1.73, 43.48], [-7.38, 0.43, 42.62], [-9.59, 1.75, 40.87], [-7.38, 0.45, 40.01], [-7.38, 3.04, 38.22], [-9.59, 1.73, 36.44], [-7.38, 0.43, 35.58], [-9.59, 1.75, 33.82], [-7.38, 0.43, 32.98], [-7.38, 3.03, 31.16], [-9.6, 1.73, 29.32], [-7.34, 0.44, 28.75], [-7.38, -2.13, 54.65], [-5.17, 4.36, 54.21], [-5.16, -0.84, 52.33], [-7.38, -2.15, 50.53], [-5.17, 4.34, 49.66], [-7.38, -2.15, 47.91], [-5.17, 4.35, 47.05], [-5.17, -0.86, 45.27], [-7.38, -2.17, 43.48], [-5.17, 4.34, 42.62], [-7.38, -2.15, 40.87], [-5.17, 4.35, 40.01], [-5.17, -0.86, 38.22], [-7.38, -2.17, 36.44], [-5.17, 4.34, 35.58], [-7.38, -2.15, 33.82], [-5.16, 4.33, 32.98], [-5.16, -0.87, 31.16], [-7.37, -2.17, 29.32], [-5.2, 4.36, 28.78], [-2.95, 5.67, 54.65], [-0.74, 4.36, 54.21], [-0.74, 6.96, 52.33], [-2.95, 5.65, 50.53], [-0.74, 4.34, 49.66], [-2.95, 5.65, 47.91], [-0.74, 4.35, 47.05], [-0.74, 6.94, 45.27], [-2.95, 5.64, 43.48], [-0.74, 4.34, 42.62], [-2.95, 5.65, 40.87], [-0.74, 4.35, 40.01], [-0.74, 6.94, 38.22], [-2.95, 5.64, 36.44], [-0.74, 4.34, 35.58], [-2.95, 5.65, 33.82], [-0.74, 4.33, 32.98], [-0.74, 6.93, 31.17], [-2.95, 5.63, 29.32], [-0.73, 4.37, 28.8], [-0.74, 1.77, 54.65], [-9.59, 4.36, 54.21], [-9.59, -0.84, 52.33], [-0.74, 1.75, 50.53], [-9.59, 4.34, 49.66], [-0.74, 1.75, 47.91], [-9.59, 4.35, 47.05], [-9.59, -0.86, 45.27], [-0.74, 1.73, 43.48], [-9.59, 4.34, 42.62], [-0.74, 1.75, 40.87], [-9.59, 4.35, 40.01], [-9.59, -0.86, 38.22], [-0.74, 1.73, 36.44], [-9.59, 4.34, 35.58], [-0.74, 1.75, 33.82], [-9.59, 4.34, 32.98], [-9.59, -0.88, 31.15], [-0.74, 1.72, 29.31], [-9.61, 4.32, 28.73]], "largest_force_eV_per_A": 0.048}, "notes_on_the_results": {"warnings": ["In r²SCAN's narrower gaps the two crystals' bands overlap, so charge that passes between them may make the offsets too small."]}, "run_times": ["structure search with the learned potential PET-MAD and D3 (244 atoms): 634 s on 16 vCPUs (AMD EPYC).", "r²SCAN+rVV10 potentials and edges of a bulk crystal in our DFT code, 2 runs (5 to 16 atoms): 6 s each on 16 vCPUs (AMD EPYC).", "HSE06 band edges of a bulk crystal in our DFT code, 2 runs (5 to 16 atoms): 7 to 13 s each on 16 vCPUs (AMD EPYC, Intel Xeon).", "r²SCAN+rVV10 relaxation of a slab in our DFT code, 3 runs (100 to 244 atoms): 173 to 1,619 s each on 16 vCPUs (Intel Xeon).", "r²SCAN+rVV10 single point of a slab in our DFT code, 3 runs (100 to 244 atoms): 103 to 825 s each on 16 vCPUs (Intel Xeon)."]}